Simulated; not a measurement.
{"material": "P4₁2₁2 SiO₂(001) on Fd-3m MgSc₂S₄(100)", "family": "junctions of semiconductors and insulators", "design": {"substrate": "MgSc2S4", "film": "SiO2 P4_12_12", "fit": 1}, "method": "One abrupt interface between two stoichiometric slabs in vacuum, at 0 K, with the film strained to the substrate. Indices are on the axes of each space group's standard setting. Each crystal was relaxed beforehand in r²SCAN+rVV10 in VASP. The learned potential PET-MAD ranked its faces and endings, and with D3 chose the arrangement, and but for magnetic metals and some other magnets set the film's thinning and inner displacements and each slab's far face, which DFT holds as they are. r²SCAN+rVV10 in our DFT code (PAW, 480 eV, dipole correction) relaxed up to 6 Å on each side of the interface, and the same atoms of each slab alone, for up to three pairs of endings. The values are those of the pair with the highest work of separation less the cost of its two cuts, which is the potential's less what the bare slabs gain in DFT. A further search with PET-MAD and D3 then tried MgSc₂S₄(100) ending in a chessboard of its tetrahedral cations, which needs a doubled cell. Its best pair of endings was relaxed in the same way, with its next if that was within 0.5 J/m², unless the potential put them over 1.5 J/m² behind the first search's best. They're ranked against single points of the first search's leading pair on that build. In that ranking the cuts' costs are from the bare slabs' DFT energies, with the potential's allowance for one face of a slab having relaxed more than the other. Any lead of under 0.4 J/m² then counts as a tie. Band edges are those of the unstrained bulk crystals in HSE06, plus any spin–orbit shift, lined up by the atoms' potentials in each slab's middle, and followed to the interface along any field there.", "check_against_measurements": {"summary": "The valence offsets were compared with published measurements on 103 pairs, whatever face was measured, and the conduction offsets on 40, many of them derived from measured gaps. They were 0.91 and 0.93 eV off (root mean square). Half of the valence offsets were within 0.38 eV, but 19 missed by over 1 eV, and the worst by 3.9 eV. Sorted afterwards, those with a face that is said to be made neutral by a partly filled plane, or with a warning of a field, did no better than predicting no change, and those with a gap of over 6 eV were about 1.2 eV off. The work and the dipole are unchecked. About a fifth of the library was added after this comparison: most of its magnets, ordered alloys and semimetals, every crystal of over 24 atoms, and those with Pr, Nd or a noble gas.", "properties": {"valence offset": {"bar": "missed, with a mean error in a change of 0.92 eV, against a bar of 0.35 and 1.76 for predicting no change", "least_change_taken_as_resolved": "0.95 eV"}, "conduction offset": {"bar": "missed, with a mean error in a change of 0.70 eV, against a bar of 0.35 and 1.42 for predicting no change", "least_change_taken_as_resolved": "0.95 eV"}}}, "known_limit": "Our DFT code often warns that a k-mesh, which is shifted off Γ, lacks the crystal's symmetry. For 107 bulk crystals with that warning, the HSE06 gaps were within 0.1 eV of VASP's. Its effect on the slabs is untested.", "warnings": ["Nothing tests how far the two crystals would react in time, or whether this interface could be grown. Other faces, endings or oxygen contents can give very different values."], "caution": "Some of these results are doubtful; see the notes after them.", "substrate": {"formula": "MgSc2S4", "space_group": "Fd-3m", "lattice_lengths_A": [10.634, 10.634, 10.634], "face": "(100)", "cells_in_the_ending": 2, "outer_planes_before_relaxing": "Mg, Sc₄S₈ at 1.3 Å, Mg₂ at 2.7 Å", "on_the_relaxed_bare_face": "each element's outermost atom lies at a depth of 0.0 Å for S, 0.2 Å for Mg and 0.4 Å for Sc", "hse06_gap_eV": 2.61, "r2scan_rvv10_gap_without_spin_orbit_coupling_eV": 1.96, "spin_orbit_coupling_included": false, "bare_ionisation_energy_eV": null, "bare_electron_affinity_eV": null}, "film": {"formula": "SiO2", "space_group": "P4_12_12", "lattice_lengths_A": [4.954, 4.954, 6.855], "face": "(001)", "cells_in_the_ending": 1, "outer_planes_before_relaxing": "O, Si at 1.3 Å, O at 1.7 Å, O at 2.5 Å", "on_the_relaxed_bare_face": "each element's outermost atom lies at a depth of 0.0 Å for O and 1.2 Å for Si", "note": "The lattice lengths are the unstrained crystal's, and the bare levels the strained film's.", "hse06_gap_eV": 7.56, "r2scan_rvv10_gap_without_spin_orbit_coupling_eV": 6.27, "spin_orbit_coupling_included": false, "bare_ionisation_energy_eV": null, "bare_electron_affinity_eV": null}, "fit": "5 cells of SiO₂(001) on 2 of MgSc₂S₄(100), with [2-10] along [001], in 113.1 Å² and 263 atoms; the film is strained by −4.0% and −4.0% in the plane and +0.8% along its normal", "values": {"valence_offset_eV": -2.77, "conduction_offset_eV": 2.18, "work_of_separation_J_per_m2": null, "shortest_distance_across_A": 1.87, "interface_dipole_eV": null, "alignment": "straddling (type I), with the lower conduction edge in MgSc₂S₄ and the higher valence edge in MgSc₂S₄"}, "standard_errors": {"work_of_separation_J_per_m2": null, "valence_offset_eV": 0.24, "conduction_offset_eV": 0.24, "interface_dipole_eV": null, "shortest_distance_across_A": 0.05}, "definitions": {"valence_offset_eV": "The film's valence edge less the substrate's.", "conduction_offset_eV": "The film's conduction edge less the substrate's.", "work_of_separation_J_per_m2": "The energy to part the interface into two relaxed slabs, with the film still strained.", "shortest_distance_across_A": "The shortest distance between an atom of the substrate and one of the film.", "interface_dipole_eV": "How far joining raises the film's levels against the substrate's, from where a common vacuum level puts them.", "standard_errors": "Rough allowances for tied endings, a field in a slab, charge in r²SCAN's bands or a semimetal's gap on the k-mesh. They aren't statistical, and leave out the method's own error."}, "search": ["MgSc₂S₄(100) is made neutral by a partly filled outer plane, and ends, before relaxing and in 2 cells of its face, in Mg, Sc₄S₈ at 1.3 Å, Mg₂ at 2.7 Å", "SiO₂ ends, before relaxing and in one cell of its face, in O, Si at 1.3 Å, O at 1.7 Å, O at 2.5 Å", "SiO₂ is chiral, and the search may have laid it in either hand"], "other_endings": null, "bonding": "shortest distance across 1.87 Å (O–Mg, the film's atom first); contacts within 1.17 times their covalent radii and 0.7 Å of both atoms' shortest: O–Mg 1.8 per nm² at 1.87–2.11 Å, O–Sc 3.5 per nm² at 1.99–2.26 Å, Si–S 2.7 per nm² at 2.14–2.18 Å", "structure": {"cell_A": [[7.52, 7.52, 0.0], [-7.52, 7.52, 0.0], [0.0, 0.0, 50.4]], "symbols": "Mg S S S S Sc Sc Sc Sc S S S S Mg Mg S S S S Sc Sc Sc Sc S S S S Mg Mg S S S S Sc Sc Sc Sc S S S S Mg Mg S S S S Sc Sc Sc Sc S S S S Mg Mg S S S S Sc Sc Sc Sc S S S S Mg Mg S S S S Sc Sc Sc Sc S S S S Mg Mg S S S S Sc Sc Sc Sc S S S S Mg O Si O O Si O O Si O O Si O O Si O O Si O O Si O O Si O O Si O O Si O O Si O O Si O O Si O O Si O O Si O O Si O O Si O O Si O O Si O O Si O O Si O O Si O O Si O O Si O O Si O O Si O O Si O O Si O O Si O O Si O O Si O O Si O O Si O O Si O O Si O O Si O O Si O O Si O O Si O O Si O O Si O O Si O O Si O O Si O O Si O O Si O O Si O O Si O O Si O O Si O O Si O O Si O O Si O O Si O O Si O", "substrate_atoms": 98, "positions_from_the_learned_potential_A": [[-2.41, 3.77, 7.1], [-0.02, 9.16, 6.86], [-0.03, 13.4, 6.87], [-0.21, 1.84, 6.85], [-0.22, 5.67, 6.86], [5.6, 7.47, 7.24], [1.73, 7.43, 7.23], [-1.92, 7.57, 7.24], [-5.79, 7.61, 7.24], [-3.82, 5.79, 7.08], [3.71, 9.26, 7.08], [3.68, 5.83, 7.12], [-3.84, 9.22, 7.12], [-0.02, 11.27, 8.1], [0.31, 3.75, 8.24], [1.97, 7.49, 9.69], [-2.04, 7.5, 9.71], [-5.55, 7.55, 9.69], [5.48, 7.54, 9.71], [3.69, 9.41, 9.67], [3.79, 5.61, 9.63], [-3.73, 9.43, 9.63], [-3.83, 5.64, 9.67], [-1.94, 11.28, 9.73], [1.95, 11.28, 9.73], [-1.98, 3.76, 9.62], [2.04, 3.76, 9.8], [-0.03, 7.53, 11.05], [7.49, 7.51, 11.05], [-3.76, 5.53, 12.24], [-3.76, 9.51, 12.24], [3.76, 5.53, 12.24], [3.76, 9.51, 12.24], [1.88, 3.76, 12.32], [-1.88, 3.76, 12.32], [1.88, 11.28, 12.32], [-1.88, 11.28, 12.32], [0.0, 9.51, 12.4], [0.0, 5.53, 12.4], [0.0, 1.99, 12.4], [-0.0, 13.05, 12.4], [-3.76, 7.52, 13.65], [3.76, 7.52, 13.65], [-1.77, 3.76, 14.9], [1.77, 11.28, 14.9], [-1.77, 11.28, 14.9], [1.77, 3.76, 14.9], [0.0, 5.64, 14.98], [0.0, 1.88, 14.98], [-0.0, 13.16, 14.98], [-0.0, 9.4, 14.98], [-5.75, 7.52, 15.06], [-1.77, 7.52, 15.06], [1.77, 7.52, 15.06], [5.75, 7.52, 15.06], [-3.76, 3.76, 16.31], [3.76, 3.76, 16.31], [-0.0, 9.29, 17.56], [0.0, 13.27, 17.56], [0.0, 1.77, 17.56], [0.0, 5.75, 17.56], [5.64, 7.52, 17.64], [1.88, 7.52, 17.64], [-1.88, 7.52, 17.64], [-5.64, 7.52, 17.64], [-3.76, 5.75, 17.72], [3.76, 9.29, 17.72], [3.76, 5.75, 17.72], [-3.76, 9.29, 17.72], [0.03, 11.28, 19.0], [-0.13, 3.75, 19.03], [1.99, 7.47, 20.23], [-1.95, 7.57, 20.11], [-5.55, 7.54, 20.17], [5.58, 7.49, 20.25], [3.87, 9.44, 20.36], [3.77, 5.71, 20.22], [-3.79, 9.4, 20.22], [-3.69, 5.7, 20.36], [-2.09, 11.32, 20.25], [2.07, 11.28, 20.32], [-1.96, 3.81, 20.63], [1.88, 3.84, 20.54], [-0.05, 6.98, 21.59], [0.1, 14.76, 21.73], [-3.49, 6.23, 22.79], [-3.83, 9.48, 22.67], [3.71, 5.43, 23.4], [3.73, 9.35, 22.81], [1.87, 3.5, 22.98], [-2.85, 4.04, 23.49], [1.61, 10.75, 22.75], [-1.84, 11.12, 22.81], [-0.17, 9.07, 22.71], [-0.23, 5.05, 23.53], [0.61, 1.28, 23.62], [-0.01, 12.69, 22.9], [-2.2, 8.31, 24.09], [-0.75, 7.9, 43.55], [0.39, 7.8, 42.57], [-0.07, 11.12, 42.29], [0.67, 8.82, 41.34], [-0.09, 10.19, 40.96], [-1.64, 9.94, 40.57], [0.57, 10.85, 39.64], [-2.56, 10.06, 39.25], [-1.3, 7.09, 38.85], [-1.9, 9.4, 37.94], [-1.19, 8.01, 37.53], [0.34, 8.28, 37.12], [-1.87, 7.38, 36.21], [1.26, 8.18, 35.8], [0.02, 11.16, 35.39], [0.63, 8.85, 34.48], [-0.08, 10.24, 34.07], [-1.61, 9.97, 33.66], [0.59, 10.87, 32.75], [-2.53, 10.07, 32.34], [-1.29, 7.09, 31.94], [-1.9, 9.4, 31.02], [-1.19, 8.01, 30.62], [0.33, 8.28, 30.15], [-1.89, 7.46, 29.28], [1.28, 8.2, 28.84], [0.3, 11.22, 28.7], [0.76, 8.98, 27.52], [0.07, 10.42, 27.32], [-1.53, 10.24, 27.23], [0.62, 11.25, 26.03], [-2.54, 10.49, 26.03], [-1.83, 10.32, 24.63], [-2.25, 12.41, 43.55], [-1.11, 12.31, 42.57], [5.95, 8.12, 42.29], [-0.84, 13.33, 41.34], [5.93, 7.19, 40.96], [4.38, 6.94, 40.57], [6.59, 7.84, 39.64], [3.46, 7.06, 39.25], [-2.81, 11.61, 38.85], [4.12, 6.39, 37.94], [4.82, 5.01, 37.53], [-1.16, 12.79, 37.12], [4.15, 4.37, 36.21], [-0.24, 12.69, 35.8], [6.04, 8.15, 35.39], [-0.88, 13.36, 34.48], [5.94, 7.23, 34.07], [4.4, 6.96, 33.66], [6.61, 7.86, 32.75], [3.48, 7.07, 32.34], [-2.8, 11.61, 31.94], [4.12, 6.39, 31.02], [4.82, 5.01, 30.62], [-1.14, 12.79, 30.3], [4.14, 4.37, 29.29], [-0.23, 12.71, 28.99], [5.92, 8.12, 28.34], [-1.05, 13.22, 27.7], [5.9, 7.09, 27.09], [4.47, 6.92, 26.34], [6.82, 7.52, 25.86], [3.7, 5.76, 25.52], [4.22, 4.38, 26.18], [-5.26, 6.39, 43.55], [-4.12, 6.3, 42.57], [-4.58, 9.62, 42.29], [-3.85, 7.31, 41.34], [-4.6, 8.69, 40.96], [-6.15, 8.44, 40.57], [-3.94, 9.34, 39.64], [0.45, 1.04, 39.25], [1.7, 13.11, 38.85], [-6.41, 7.9, 37.94], [-5.7, 6.51, 37.53], [-4.17, 6.78, 37.12], [1.14, 13.4, 36.21], [-3.25, 6.67, 35.8], [-4.49, 9.65, 35.39], [-3.88, 7.35, 34.48], [-4.59, 8.73, 34.07], [-6.12, 8.47, 33.66], [-3.92, 9.37, 32.75], [0.48, 1.05, 32.34], [1.71, 13.11, 31.94], [-6.41, 7.9, 31.02], [-5.7, 6.51, 30.62], [-4.14, 6.6, 30.21], [1.09, 13.59, 29.25], [-3.2, 6.62, 28.89], [-4.48, 9.58, 28.55], [-4.0, 7.23, 27.62], [-4.55, 8.67, 27.21], [-6.02, 8.59, 26.57], [-3.64, 9.29, 26.03], [-6.68, 7.67, 25.42], [-5.95, 6.22, 25.47], [0.76, 3.38, 43.55], [1.9, 3.29, 42.57], [1.43, 6.61, 42.29], [2.17, 4.31, 41.34], [1.42, 5.68, 40.96], [-0.13, 5.43, 40.57], [2.08, 6.33, 39.64], [-1.05, 5.55, 39.25], [0.2, 2.58, 38.85], [-0.39, 4.89, 37.94], [0.31, 3.5, 37.53], [1.84, 3.77, 37.12], [-0.36, 2.87, 36.21], [2.76, 3.67, 35.8], [1.53, 6.65, 35.39], [2.13, 4.34, 34.48], [1.42, 5.73, 34.07], [-0.11, 5.46, 33.66], [2.1, 6.36, 32.75], [-1.03, 5.56, 32.34], [0.21, 2.58, 31.94], [-0.39, 4.89, 31.02], [0.31, 3.5, 30.62], [1.88, 3.72, 30.31], [-0.36, 2.83, 29.29], [2.76, 3.59, 28.98], [1.46, 6.66, 28.4], [1.95, 4.21, 27.74], [1.36, 5.59, 27.2], [-0.15, 5.32, 26.73], [2.14, 6.01, 25.85], [-1.03, 5.73, 25.44], [-1.45, 7.22, 25.41], [3.76, 9.4, 43.55], [4.91, 9.31, 42.57], [-3.08, 5.11, 42.29], [-2.34, 2.8, 41.34], [-3.1, 4.18, 40.96], [2.87, 11.45, 40.57], [-2.44, 4.83, 39.64], [1.95, 11.57, 39.25], [3.21, 8.6, 38.85], [2.61, 10.9, 37.94], [3.32, 9.52, 37.53], [4.85, 9.78, 37.12], [2.64, 8.88, 36.21], [-1.75, 2.16, 35.8], [-2.99, 5.14, 35.39], [-2.38, 2.84, 34.48], [-3.09, 4.22, 34.07], [2.9, 11.48, 33.66], [-2.41, 4.86, 32.75], [1.98, 11.58, 32.34], [3.22, 8.6, 31.94], [2.61, 10.9, 31.02], [3.32, 9.52, 30.62], [4.85, 9.77, 30.16], [2.67, 8.84, 29.3], [-1.76, 2.13, 28.83], [-2.65, 5.2, 28.36], [-2.43, 2.82, 27.52], [-3.01, 4.25, 27.11], [2.93, 11.89, 26.88], [-2.32, 4.64, 25.62], [1.92, 12.16, 25.63], [2.64, 11.54, 24.33]], "relaxed_positions_A": [[-2.41, 3.77, 7.1], [-0.02, 9.16, 6.86], [-0.03, 13.4, 6.87], [-0.21, 1.84, 6.85], [-0.22, 5.67, 6.86], [5.6, 7.47, 7.24], [1.73, 7.43, 7.23], [-1.92, 7.57, 7.24], [-5.79, 7.61, 7.24], [-3.82, 5.79, 7.08], [3.71, 9.26, 7.08], [3.68, 5.83, 7.12], [-3.84, 9.22, 7.12], [-0.02, 11.27, 8.1], [0.31, 3.75, 8.24], [1.97, 7.49, 9.69], [-2.04, 7.5, 9.71], [-5.55, 7.55, 9.69], [5.48, 7.54, 9.71], [3.69, 9.41, 9.67], [3.79, 5.61, 9.63], [-3.73, 9.43, 9.63], [-3.83, 5.64, 9.67], [-1.94, 11.28, 9.73], [1.95, 11.28, 9.73], [-1.98, 3.76, 9.62], [2.04, 3.76, 9.8], [-0.03, 7.53, 11.05], [7.49, 7.51, 11.05], [-3.76, 5.53, 12.24], [-3.76, 9.51, 12.24], [3.76, 5.53, 12.24], [3.76, 9.51, 12.24], [1.88, 3.76, 12.32], [-1.88, 3.76, 12.32], [1.88, 11.28, 12.32], [-1.88, 11.28, 12.32], [0.0, 9.51, 12.4], [0.0, 5.53, 12.4], [0.0, 1.99, 12.4], [0.0, 13.05, 12.4], [-3.76, 7.52, 13.65], [3.76, 7.52, 13.65], [-1.77, 3.76, 14.9], [1.77, 11.28, 14.9], [-1.77, 11.28, 14.9], [1.77, 3.76, 14.9], [0.0, 5.64, 14.98], [0.0, 1.88, 14.98], [0.0, 13.16, 14.98], [0.0, 9.4, 14.98], [-5.75, 7.52, 15.06], [-1.77, 7.52, 15.06], [1.77, 7.52, 15.06], [5.75, 7.52, 15.06], [-3.76, 3.76, 16.31], [3.76, 3.76, 16.31], [0.0, 9.29, 17.56], [0.0, 13.27, 17.56], [0.0, 1.77, 17.56], [0.0, 5.75, 17.56], [5.64, 7.52, 17.64], [1.88, 7.52, 17.64], [-1.88, 7.52, 17.64], [-5.64, 7.52, 17.64], [-3.76, 5.75, 17.72], [3.76, 9.29, 17.72], [3.76, 5.75, 17.72], [-3.76, 9.29, 17.72], [0.03, 11.28, 18.99], [-0.13, 3.75, 19.02], [2.0, 7.47, 20.23], [-1.96, 7.58, 20.13], [-5.56, 7.54, 20.17], [5.59, 7.47, 20.26], [3.88, 9.45, 20.36], [3.77, 5.71, 20.2], [-3.79, 9.4, 20.22], [-3.69, 5.7, 20.37], [-2.09, 11.32, 20.26], [2.07, 11.28, 20.34], [-1.95, 3.82, 20.65], [1.88, 3.85, 20.55], [-0.04, 6.99, 21.58], [0.1, 14.76, 21.74], [-3.51, 6.22, 22.8], [-3.82, 9.48, 22.68], [3.71, 5.42, 23.42], [3.75, 9.36, 22.83], [1.88, 3.49, 22.99], [-2.85, 4.05, 23.53], [1.63, 10.74, 22.77], [-1.82, 11.13, 22.82], [-0.16, 9.07, 22.73], [-0.24, 5.05, 23.55], [0.61, 1.29, 23.64], [0.02, 12.7, 22.96], [-2.19, 8.33, 24.11], [-0.75, 7.91, 43.55], [0.39, 7.81, 42.56], [-0.07, 11.14, 42.28], [0.66, 8.83, 41.33], [-0.09, 10.21, 40.96], [-1.64, 9.96, 40.56], [0.57, 10.86, 39.64], [-2.56, 10.08, 39.24], [-1.31, 7.11, 38.85], [-1.9, 9.41, 37.93], [-1.19, 8.03, 37.52], [0.34, 8.29, 37.12], [-1.87, 7.39, 36.2], [1.26, 8.19, 35.8], [0.02, 11.17, 35.39], [0.63, 8.87, 34.48], [-0.08, 10.25, 34.07], [-1.61, 9.98, 33.66], [0.59, 10.88, 32.75], [-2.53, 10.09, 32.34], [-1.29, 7.11, 31.93], [-1.9, 9.41, 31.02], [-1.19, 8.03, 30.61], [0.34, 8.29, 30.17], [-1.89, 7.46, 29.28], [1.27, 8.19, 28.86], [0.3, 11.22, 28.71], [0.75, 8.96, 27.53], [0.06, 10.41, 27.33], [-1.54, 10.23, 27.24], [0.61, 11.25, 26.06], [-2.56, 10.5, 26.04], [-1.85, 10.34, 24.64], [-2.25, 12.42, 43.55], [-1.11, 12.33, 42.56], [5.94, 8.13, 42.28], [-0.84, 13.34, 41.33], [5.93, 7.2, 40.96], [4.38, 6.95, 40.56], [6.59, 7.85, 39.64], [3.46, 7.07, 39.24], [-2.81, 11.62, 38.85], [4.12, 6.4, 37.93], [4.82, 5.02, 37.52], [-1.16, 12.8, 37.12], [4.15, 4.39, 36.2], [-0.25, 12.7, 35.8], [6.04, 8.16, 35.39], [-0.88, 13.38, 34.48], [5.93, 7.24, 34.07], [4.4, 6.98, 33.66], [6.61, 7.88, 32.75], [3.48, 7.08, 32.34], [-2.8, 11.62, 31.93], [4.12, 6.4, 31.02], [4.82, 5.02, 30.61], [-1.14, 12.8, 30.3], [4.14, 4.37, 29.3], [-0.23, 12.71, 28.98], [5.93, 8.12, 28.35], [-1.06, 13.22, 27.69], [5.9, 7.09, 27.1], [4.45, 6.93, 26.37], [6.81, 7.52, 25.86], [3.69, 5.76, 25.54], [4.21, 4.39, 26.22], [-5.26, 6.41, 43.55], [-4.12, 6.31, 42.56], [-4.58, 9.63, 42.28], [-3.85, 7.33, 41.33], [-4.6, 8.7, 40.96], [-6.15, 8.45, 40.56], [-3.94, 9.36, 39.64], [0.45, 1.05, 39.24], [1.7, 13.12, 38.85], [-6.41, 7.91, 37.93], [-5.7, 6.52, 37.52], [-4.17, 6.79, 37.12], [1.14, 13.41, 36.2], [-3.25, 6.69, 35.8], [-4.49, 9.67, 35.39], [-3.89, 7.36, 34.48], [-4.59, 8.75, 34.07], [-6.13, 8.48, 33.66], [-3.92, 9.38, 32.75], [0.47, 1.06, 32.34], [1.71, 13.12, 31.93], [-6.41, 7.91, 31.02], [-5.7, 6.52, 30.61], [-4.13, 6.62, 30.22], [1.09, 13.59, 29.25], [-3.2, 6.63, 28.9], [-4.49, 9.58, 28.58], [-3.99, 7.24, 27.63], [-4.56, 8.68, 27.24], [-6.04, 8.57, 26.62], [-3.66, 9.31, 26.05], [-6.69, 7.66, 25.44], [-5.94, 6.22, 25.5], [0.75, 3.4, 43.55], [1.9, 3.3, 42.56], [1.43, 6.62, 42.28], [2.17, 4.32, 41.33], [1.41, 5.69, 40.96], [-0.13, 5.45, 40.56], [2.07, 6.35, 39.64], [-1.06, 5.57, 39.24], [0.2, 2.6, 38.85], [-0.4, 4.9, 37.93], [0.31, 3.52, 37.52], [1.84, 3.78, 37.12], [-0.36, 2.88, 36.2], [2.76, 3.68, 35.8], [1.52, 6.66, 35.39], [2.13, 4.35, 34.48], [1.42, 5.74, 34.07], [-0.11, 5.47, 33.66], [2.1, 6.37, 32.75], [-1.03, 5.57, 32.34], [0.21, 2.6, 31.93], [-0.4, 4.9, 31.02], [0.31, 3.52, 30.61], [1.88, 3.73, 30.32], [-0.36, 2.83, 29.29], [2.76, 3.6, 28.99], [1.47, 6.65, 28.43], [1.94, 4.2, 27.75], [1.34, 5.59, 27.23], [-0.17, 5.32, 26.76], [2.13, 6.02, 25.88], [-1.04, 5.74, 25.46], [-1.49, 7.22, 25.44], [3.76, 9.41, 43.55], [4.9, 9.32, 42.56], [-3.08, 5.12, 42.28], [-2.34, 2.81, 41.33], [-3.1, 4.19, 40.96], [2.87, 11.46, 40.56], [-2.44, 4.84, 39.64], [1.95, 11.58, 39.24], [3.21, 8.61, 38.85], [2.61, 10.92, 37.93], [3.32, 9.53, 37.52], [4.85, 9.8, 37.12], [2.64, 8.9, 36.2], [-1.75, 2.18, 35.8], [-2.99, 5.16, 35.39], [-2.38, 2.85, 34.48], [-3.09, 4.24, 34.07], [2.9, 11.49, 33.66], [-2.42, 4.87, 32.75], [1.98, 11.59, 32.34], [3.22, 8.61, 31.93], [2.61, 10.92, 31.02], [3.32, 9.53, 30.61], [4.86, 9.78, 30.18], [2.68, 8.84, 29.3], [-1.76, 2.13, 28.84], [-2.66, 5.19, 28.4], [-2.44, 2.82, 27.53], [-3.02, 4.26, 27.13], [2.92, 11.89, 26.91], [-2.33, 4.65, 25.65], [1.91, 12.15, 25.66], [2.65, 11.54, 24.37]], "largest_force_eV_per_A": 0.051}, "notes_on_the_results": {"warnings": ["MgSc₂S₄'s bare levels, and so the dipole, are those of its partly filled plane, and may be far from a real surface's. So may the line-up, where the crystals hardly bond.", "Alone, the slab of SiO₂ has states deep in its gap, as a face that isn't fully reconstructed does. Its bare levels, the dipole and the work may therefore be far from a real surface's, and so may the line-up where the crystals hardly bond.", "The joined cell has rearranged, moving an atom of Mg in MgSc₂S₄ by 1.8 Å and an atom of O in SiO₂ by 2.9 Å, and another search could end elsewhere.", "Alone, the slab of MgSc₂S₄ has rearranged, moving an atom of Mg by 1.9 Å. Its bare levels are that slab's, and the work is measured against it.", "Alone, the slab of SiO₂ has rearranged, moving an atom of O by 2.6 Å, much as in the joined cell. Its bare levels are that slab's, and the work is measured against it.", "Another arrangement ties with the reported one, so its values could have come first.", "The comparison with measurements was made on an earlier build than this pair's runs, and wasn't repeated on theirs."], "why_null": "Values of bare_ionisation_energy_eV, bare_electron_affinity_eV, work_of_separation_J_per_m2, interface_dipole_eV and other_endings that aren't known to be sound are left out."}, "run_times": ["structure search with the learned potential PET-MAD and D3 (263 atoms): 1,417 s on 16 vCPUs (Intel Xeon).", "r²SCAN+rVV10 potentials and edges of a bulk crystal in our DFT code, 2 runs (12 to 14 atoms): 4 to 10 s each on 16 vCPUs (AMD EPYC).", "HSE06 band edges of a bulk crystal in our DFT code, 2 runs (12 to 14 atoms): 8 to 12 s each on 16 vCPUs (AMD EPYC).", "r²SCAN+rVV10 relaxation of a slab in our DFT code, 5 runs (98 to 263 atoms): 87 to 614 s each on 16 vCPUs (AMD EPYC, Intel Xeon).", "r²SCAN+rVV10 single point of a slab in our DFT code, 5 runs (98 to 263 atoms): 42 to 188 s each on 16 vCPUs (AMD EPYC).", "structure search with the learned potential PET-MAD and D3 (263 atoms): 956 s on 16 vCPUs (Intel Xeon).", "r²SCAN+rVV10 single point of a slab in our DFT code, 3 runs (263 atoms): 124 to 167 s each on 16 vCPUs (AMD EPYC, Intel Xeon).", "r²SCAN+rVV10 single point of a slab in our DFT code, 5 runs (98 to 165 atoms): 51 to 130 s each on 8 vCPUs (AMD EPYC, Intel Xeon).", "potentials and band edges of a bulk crystal in our DFT code, in r²SCAN+rVV10, 2 runs (12 to 14 atoms): 6 to 8 s each on 16 vCPUs (AMD EPYC, Intel Xeon).", "r²SCAN+rVV10 relaxation of a slab in our DFT code, 2 runs (263 atoms): 743 to 1,195 s each on 32 vCPUs (Intel Xeon).", "r²SCAN+rVV10 relaxation of a slab in our DFT code, 3 runs (98 to 165 atoms): 126 to 460 s each on 16 vCPUs (AMD EPYC, Intel Xeon).", "energies of bare slabs, with their faces cut and relaxed, in the learned potential PET-MAD with D3, 2 runs (165 atoms): 91 to 92 s each on 4 vCPUs (AMD EPYC).", "HSE06 band edges of MgSc₂S₄, at listed points and over the zone, in our DFT code (14 atoms): 20 s on 16 vCPUs (Intel Xeon).", "HSE06 band edges of SiO₂, at listed points and over the zone, in our DFT code (12 atoms): 13 s on 16 vCPUs (AMD EPYC)."]}